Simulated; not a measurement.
{"material": "BaAg5", "structure_type": "space group P6/mmm", "space_group": "P6/mmm (191)", "method": "Plane-wave PAW DFT, on a perfect, fully ordered crystal. r²SCAN, PBEsol and RPBE each relaxed it at 0 K within its space group, and searched its primitive cell for a lower electronic or magnetic state. Each keeps its own lattice. The main method is r²SCAN, whose lattice and moments any further method takes, with no such search. Spin–orbit coupling is left out unless it's named. The values are thermal means at 295 K over the interpolated bands' Fermi surface, of both spins. ρλ is the resistivity times the mean free path if every state has the same path, and at equal specularity and reflection a lower one usually means that walls and grain boundaries cost less. Its mean is that of the mean conductivity. The ballistic conductance is per area of the named plane. Sheets are counted in the double-zone scheme where the space group sticks bands together. These values have no lab check of their own.", "conventional_cell_by_method": {"r²SCAN": {"a_A": 5.8593, "c_A": 4.5797}, "PBEsol": {"a_A": 5.7503, "c_A": 4.5452}, "RPBE": {"a_A": 6.0159, "c_A": 4.7154}}, "primitive_cell_in_r²SCAN": {"vectors_A": [[5.8593, 0.0, 0.0], [-2.9296, 5.0743, 0.0], [0.0, 0.0, 4.5797]], "fractional_sites": [["Ba", 0.0, 0.0, 0.0], ["Ag", 0.3333, 0.6667, 0.0], ["Ag", 0.6667, 0.3333, 0.0], ["Ag", 0.5, 0.0, 0.5], ["Ag", 0.0, 0.5, 0.5], ["Ag", 0.5, 0.5, 0.5]]}, "by_method": {"r²SCAN": {"rho_lambda_1e-16_ohm_m2": {"along a": 21.0, "along c": 8.97, "mean": 14.5}, "ballistic_conductance_1e15_S_m2": {"(0001)": 0.679, "(10-10)": 0.393, "(11-20)": 0.415, "(10-11)": 0.596, "mean over all planes": 0.516}, "area_of_both_spins_per_A2": 21.0, "mean_speed_1e5_m_s": 7.89, "states_per_eV_and_atom": 0.602}, "PBEsol": {"rho_lambda_1e-16_ohm_m2": {"along a": 20.1, "along c": 9.21, "mean": 14.4}, "ballistic_conductance_1e15_S_m2": {"(0001)": 0.66, "(10-10)": 0.407, "(11-20)": 0.422, "(10-11)": 0.596, "mean over all planes": 0.521}, "area_of_both_spins_per_A2": 21.2, "mean_speed_1e5_m_s": 7.06, "states_per_eV_and_atom": 0.634}, "RPBE": {"rho_lambda_1e-16_ohm_m2": {"along a": 22.1, "along c": 9.04, "mean": 14.9}, "ballistic_conductance_1e15_S_m2": {"(0001)": 0.677, "(10-10)": 0.38, "(11-20)": 0.4, "(10-11)": 0.581, "mean over all planes": 0.503}, "area_of_both_spins_per_A2": 20.5, "mean_speed_1e5_m_s": 7.95, "states_per_eV_and_atom": 0.558}, "r²SCAN with spin–orbit coupling": {"rho_lambda_1e-16_ohm_m2": {"along a": 21.5, "along c": 9.07, "mean": 14.7}, "ballistic_conductance_1e15_S_m2": {"(0001)": 0.671, "(10-10)": 0.386, "(11-20)": 0.407, "(10-11)": 0.587, "mean over all planes": 0.509}, "area_of_both_spins_per_A2": 20.7, "mean_speed_1e5_m_s": 7.73, "states_per_eV_and_atom": 0.603}, "LAK": {"rho_lambda_1e-16_ohm_m2": {"along a": 22.7, "along c": 8.98, "mean": 15.0}, "ballistic_conductance_1e15_S_m2": {"(0001)": 0.676, "(10-10)": 0.372, "(11-20)": 0.392, "(10-11)": 0.58, "mean over all planes": 0.499}, "area_of_both_spins_per_A2": 20.3, "mean_speed_1e5_m_s": 7.71, "states_per_eV_and_atom": 0.562}, "TASK": {"rho_lambda_1e-16_ohm_m2": {"along a": 24.0, "along c": 8.46, "mean": 14.9}, "ballistic_conductance_1e15_S_m2": {"(0001)": 0.712, "(10-10)": 0.363, "(11-20)": 0.382, "(10-11)": 0.594, "mean over all planes": 0.504}, "area_of_both_spins_per_A2": 20.5, "mean_speed_1e5_m_s": 9.11, "states_per_eV_and_atom": 0.478}, "HSE06": {"rho_lambda_1e-16_ohm_m2": {"along a": 21.3, "along c": 8.87, "mean": 14.5}, "ballistic_conductance_1e15_S_m2": {"(0001)": 0.688, "(10-10)": 0.39, "(11-20)": 0.412, "(10-11)": 0.597, "mean over all planes": 0.516}, "area_of_both_spins_per_A2": 21.0, "mean_speed_1e5_m_s": 8.9, "states_per_eV_and_atom": 0.523}}, "mean_rho_lambda": {"range_across_methods_as_percent_of_their_mean": 4.3, "over_copper's_in_the_same_functional": {"r²SCAN": 2.21, "PBEsol": 2.21, "RPBE": 2.15, "r²SCAN with spin–orbit coupling": 2.24, "LAK": 2.28, "TASK": 2.27, "HSE06": 2.21}}, "sheets_in_r²SCAN_at_0_K_with_at_least_1_percent_of_the_area": [{"copies": 1, "form": "open", "percent_of_the_area": 70.0, "mean_speed_1e5_m_s": 7.64}, {"copies": 3, "form": "closed, around electrons", "percent_of_the_area": 11.0, "mean_speed_1e5_m_s": 7.26}, {"copies": 4, "form": "closed, around electrons", "percent_of_the_area": 15.0, "mean_speed_1e5_m_s": 8.05}, {"copies": 1, "form": "closed, around holes", "percent_of_the_area": 1.4, "mean_speed_1e5_m_s": 1.57}, {"copies": 6, "form": "closed, around holes", "percent_of_the_area": 2.2, "mean_speed_1e5_m_s": 9.16}], "percent_of_the_projected_states_within_0.1_eV_of_the_Fermi_level_in_r²SCAN": {"Ba s": 5, "Ba p": 1, "Ba d": 15, "Ag s": 46, "Ag p": 21, "Ag d": 11}, "run_times": ["r²SCAN relaxation of the crystal, with a search for lower electronic states, in the DFT code (6 atoms): 44 s on 32 vCPUs (AMD EPYC).", "PBEsol relaxation of the crystal, with a search for lower electronic states, in the DFT code (6 atoms): 43 s on 32 vCPUs (Intel Xeon).", "RPBE relaxation of the crystal, with a search for lower electronic states, in the DFT code (6 atoms): 39 s on 32 vCPUs (AMD EPYC).", "r²SCAN Fermi surface, in the DFT code (6 atoms): 14 s on 16 vCPUs (AMD EPYC 9R45).", "PBEsol Fermi surface, in the DFT code (6 atoms): 15 s on 16 vCPUs (Intel Xeon Platinum 8488C).", "RPBE Fermi surface, in the DFT code (6 atoms): 16 s on 16 vCPUs (Intel Xeon 6975P-C).", "r²SCAN with spin–orbit coupling Fermi surface, in the DFT code (6 atoms): 57 s on 16 vCPUs (Intel Xeon 6975P-C).", "LAK Fermi surface, in the DFT code (6 atoms): 22 s on 16 vCPUs (Intel Xeon Platinum 8488C).", "TASK Fermi surface, in the DFT code (6 atoms): 19 s on 16 vCPUs (Intel Xeon 6975P-C).", "HSE06 Fermi surface, in the DFT code (6 atoms): 43 s on 16 vCPUs (Intel Xeon 6975P-C)."]}